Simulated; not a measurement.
{"formula": "FrCuPuS3", "space_group": "Cmcm", "property": "lattice thermal conductivity", "of": {"temperature_K": 300}, "method": {"name": "harmonic phonons by finite displacements in r²SCAN+rVV10", "program": "Our DFT code for the forces and phonopy 4.13 for the interpolation, with our own scripts for the force constants and sums", "known_error": "In our tests of r²SCAN, 11 of 136 crystals with a measured structure had an imaginary mode, and in 7 crystals whose lowest mode was at 20i to 73i cm⁻¹, VASP's lay within 9 cm⁻¹ of it."}, "notes": ["The vibrations are calculated without spin–orbit coupling, which can shift them with such heavy atoms.", "We haven't tested the vibrations of any compound of Np, Pu, Am or Cm against measurement.", "The remaining notes are on the crystal's structure and ground state.", "Nearly all the compounds of Fr from which the hull is built are copies of like elements' compounds, so a missing competing phase is likelier than usual.", "A partly filled 5f shell has several states in r²SCAN, and a calculation can end in one that is up to 0.1 eV per atom above the lowest, with another gap and another ranking of the magnetic orders.", "r²SCAN puts the filled 5f levels of plutonium too high and the empty ones too low, so the real gap may be much wider than r²SCAN's.", "r²SCAN+rVV10 can choose the wrong magnetic order, or give one to a crystal that really has none."], "caution": "Some of these results are doubtful; see the notes after them.", "structure": {"cell": {"a": 4.007, "b": 15.414, "c": 10.302}, "sites": [["Fr", "4c", 0, 0.26, 0.25], ["Cu", "4c", 0, 0.5351, 0.25], ["Pu", "4a", 0, 0, 0], ["S", "4c", 0, 0.9504, 0.25], ["S", "8f", 0, 0.3893, 0.5588]], "relaxed_in": "r²SCAN+rVV10", "starting_structure": "a guess, made by putting other elements into another crystal's structure, with its cell estimated from like compounds, by learned potentials and a fit to DFT's volumes"}, "values": {"conductivity_W_per_m_K": null}, "ground_state": {"method": "r²SCAN+rVV10", "program": "our DFT code", "energy_above_hull_meV_per_atom": 0, "magnetic_order": "ferromagnetic", "kind_of_order_is_decided_in_this_method": false}, "notes_on_the_results": {"notes": ["No conductivity was calculated, since the Boltzmann equation needs every phonon to be real.", "With so small a gap the electrons are smeared by 0.15 eV, as a metal's are, which can put some of them across it.", "There are imaginary modes at 2 of the 6 wavevectors that were calculated. The lowest calculated mode is 62i cm⁻¹ at Γ. It has 85% of its kinetic energy on Cu and 14% on S, and moves the atoms mostly along a. Cu moves furthest. So the crystal would distort at 0 K, unless zero-point motion prevents it. Heat can make such a structure stable, which harmonic phonons can't show.", "The remaining notes are on the crystal's structure and ground state.", "The ground state's moments on plutonium are the spins alone, without the orbital moments that spin–orbit coupling brings. The real moments on plutonium, and their order, may be quite different, or they may vanish.", "The magnetic order is undecided, since the lowest states are too close to rank with confidence."]}, "run_times": {"this_property": ["Our DFT code, r²SCAN+rVV10 single point, 55 runs (spin-polarised): from 6.9 min (12 atoms, 256 k-points) to 33 min (24 atoms, 128 k-points) on 16 vCPUs, summing to 18 h.", "phonopy, phonon spectrum and thermal properties from given force constants (12 atoms): 1 s on 4 vCPUs (AMD EPYC).", "phonopy, phonon density of states from given force constants (12 atoms): 1 s on 4 vCPUs (AMD EPYC).", "Together these used 290 vCPU-hours."]}}